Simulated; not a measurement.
{"material": "amorphous Si₈₅Mg₁₅ oxynitride with 33% N", "family": "silicate, aluminate and oxynitride glasses", "design": {"Al": 0, "Mg": 15, "Sr": 0, "La": 0, "Y": 0, "Sc": 0, "Ta": 0, "Ti": 0, "nitrogen": 33}, "nominal_atomic_percent": {"Si": 32.84, "Mg": 5.8, "O": 41.11, "N": 20.25}, "method": "One small cell of this glass, which a learned potential quenched from the melt. r²SCAN in the DFT code relaxed the atoms without spin, in a cell whose volume the potential had set, and HSE06 was run on the result. A gap lies between a cell's highest filled and lowest empty levels at Γ, so tail and defect states count. The formation energy is from the elements' crystals and O₂ and N₂ molecules, with no correction. The quench is many orders of magnitude faster than any real melt's, and the glass has no hydrogen or pores, so a deposited film may be denser or lighter. This composition may crystallise, unmix or lose nitrogen when it is really melted.", "check_against_measurements": "None of these values has been checked against measurements.", "atoms_in_the_cell": {"Mg": 5, "N": 16, "O": 33, "Si": 26}, "shows_crystalline_order": false, "formation_energy_ev_per_atom": -2.226, "r2scan_gap_ev": 3.848, "hse06_gap_ev": 4.824, "relaxation": {"converged": true, "steps": 5, "energy_change_ev": -0.095, "largest_force_left_ev_per_angstrom": 0.047}, "structure_from_the_learned_potential": {"cubic_cell_side_angstrom": 10.025, "positions_angstrom": {"Mg": [[8.211, 7.661, 2.766], [2.473, 1.167, 2.09], [2.174, 7.502, 5.826], [0.604, 9.597, 9.776], [6.782, 5.524, 0.546]], "N": [[5.208, 4.876, 3.169], [2.405, 5.689, 2.738], [8.102, 5.695, 7.467], [8.652, 1.901, 3.662], [5.959, 2.263, 2.404], [4.34, 2.287, 9.04], [9.786, 6.548, 1.975], [0.019, 0.597, 8.056], [6.304, 9.86, 0.941], [3.203, 3.092, 2.08], [7.012, 0.891, 8.59], [7.863, 4.355, 2.373], [3.179, 6.995, 7.758], [3.463, 5.956, 5.298], [1.788, 8.62, 2.522], [8.134, 0.201, 5.962]], "O": [[8.669, 5.015, 9.99], [6.516, 8.481, 7.092], [5.144, 4.313, 0.477], [1.155, 0.873, 3.723], [0.825, 7.336, 4.358], [2.808, 9.064, 4.75], [4.599, 8.08, 9.923], [9.653, 3.429, 8.064], [6.976, 7.358, 9.265], [6.481, 3.494, 7.715], [9.024, 8.181, 7.582], [9.22, 9.236, 3.67], [0.63, 5.846, 8.388], [4.326, 7.478, 3.176], [4.162, 0.071, 2.646], [2.126, 0.851, 0.201], [7.022, 4.227, 5.195], [6.679, 10.011, 3.63], [0.279, 2.258, 5.871], [8.09, 1.994, 0.886], [1.055, 3.477, 3.764], [1.975, 7.811, 9.649], [8.83, 9.51, 0.363], [7.385, 6.541, 4.087], [4.023, 4.49, 7.725], [5.548, 1.117, 6.702], [2.746, 5.003, 9.738], [0.594, 4.024, 1.403], [6.619, 7.205, 1.587], [3.33, 9.801, 8.269], [5.755, 5.967, 6.813], [0.662, 9.248, 5.814], [2.027, 2.247, 7.917]], "Si": [[4.129, 5.837, 6.796], [6.867, 4.754, 6.727], [7.688, 0.57, 0.131], [3.36, 8.753, 3.258], [5.799, 2.036, 8.078], [6.876, 5.094, 3.759], [7.602, 7.389, 7.737], [1.88, 4.074, 2.459], [9.3, 4.943, 8.444], [0.265, 2.179, 4.274], [7.703, 2.612, 2.36], [6.149, 8.218, 0.441], [4.813, 3.567, 2.098], [9.326, 5.017, 1.529], [2.061, 6.263, 8.947], [6.797, 0.081, 7.034], [5.743, 0.541, 2.396], [4.001, 3.997, 9.279], [1.185, 6.949, 2.772], [0.938, 9.161, 4.128], [0.444, 2.112, 7.498], [9.502, 9.601, 6.865], [3.893, 5.943, 3.674], [3.411, 8.32, 8.881], [8.147, 0.339, 4.263], [2.927, 1.282, 8.877]]}}, "structure_relaxed_by_dft": {"cubic_cell_side_angstrom": 10.025, "positions_angstrom": {"Mg": [[8.201, 7.662, 2.792], [2.445, 1.152, 2.094], [2.17, 7.531, 5.819], [0.587, 9.601, 9.805], [6.773, 5.505, 0.634]], "N": [[5.215, 4.885, 3.163], [2.404, 5.695, 2.741], [8.097, 5.695, 7.481], [8.649, 1.893, 3.657], [5.954, 2.263, 2.411], [4.348, 2.278, 9.022], [9.78, 6.541, 1.994], [0.019, 0.594, 8.061], [6.298, 9.862, 0.931], [3.194, 3.076, 2.088], [7.012, 0.883, 8.575], [7.876, 4.357, 2.396], [3.191, 6.979, 7.756], [3.486, 5.985, 5.286], [1.786, 8.637, 2.482], [8.137, 0.179, 5.954]], "O": [[8.663, 5.001, 10.012], [6.495, 8.488, 7.095], [5.141, 4.307, 0.47], [1.149, 0.876, 3.732], [0.849, 7.369, 4.336], [2.785, 9.082, 4.718], [4.605, 8.064, 9.922], [9.653, 3.429, 8.076], [6.995, 7.378, 9.274], [6.483, 3.478, 7.703], [9.006, 8.195, 7.592], [9.222, 9.236, 3.671], [0.628, 5.846, 8.422], [4.316, 7.489, 3.163], [4.156, 0.083, 2.644], [2.13, 0.848, 0.194], [7.008, 4.222, 5.199], [6.686, 9.993, 3.606], [0.268, 2.242, 5.878], [8.082, 1.992, 0.892], [1.043, 3.486, 3.762], [1.985, 7.804, 9.642], [8.821, 9.51, 0.379], [7.381, 6.549, 4.114], [4.029, 4.482, 7.698], [5.552, 1.11, 6.673], [2.764, 5.004, 9.73], [0.614, 4.024, 1.392], [6.607, 7.206, 1.602], [3.338, 9.798, 8.259], [5.767, 5.968, 6.814], [0.67, 9.237, 5.825], [2.025, 2.263, 7.93]], "Si": [[4.143, 5.834, 6.774], [6.865, 4.749, 6.729], [7.69, 0.573, 0.124], [3.346, 8.76, 3.237], [5.8, 2.019, 8.054], [6.883, 5.106, 3.781], [7.589, 7.398, 7.741], [1.887, 4.084, 2.468], [9.291, 4.944, 8.464], [0.261, 2.181, 4.271], [7.703, 2.615, 2.363], [6.151, 8.212, 0.449], [4.803, 3.561, 2.114], [9.346, 5.009, 1.545], [2.074, 6.261, 8.945], [6.798, 0.078, 7.019], [5.738, 0.539, 2.382], [4.018, 4.0, 9.254], [1.192, 6.964, 2.757], [0.941, 9.165, 4.127], [0.445, 2.107, 7.5], [9.508, 9.598, 6.865], [3.896, 5.955, 3.655], [3.418, 8.311, 8.874], [8.144, 0.329, 4.255], [2.928, 1.278, 8.87]]}}, "run_times": ["a learned potential's quench at 7 K/ps in LAMMPS, 4 melts to a run, 4 runs (396 to 401 atoms): 4,690 to 5,800 s each on 4 vCPUs (AMD EPYC).", "a learned potential's quench of 6 small cells in LAMMPS (80 atoms): 274 s on 4 vCPUs (AMD EPYC).", "r²SCAN relaxation, 6 runs (78 to 80 atoms): 20 to 36 s each on 16 vCPUs (Intel Xeon).", "r²SCAN single point, 6 runs (78 to 80 atoms): 7 to 15 s each on 16 vCPUs (Intel Xeon).", "HSE06 single point, 6 runs (78 to 80 atoms): 11 to 34 s each on 16 vCPUs (AMD EPYC, Intel Xeon)."]}